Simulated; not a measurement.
{"series": "Ordered monolayers: R = dodecyl; bare wurtzite ZnO(10-10); 4.47 molecules per nm²", "what_changes": "the head", "about": "These values are gathered from the members' own records, and the series may have further members that aren't given here. A pair of members is compared in the methods that have both. The methods disagree on it if two put it in opposite orders, each by more than any stated margin, and it's otherwise too close to tell if one is within that margin. Signs are counted likewise. A percentage is null where the mean size is within the margin. Agreement between methods doesn't show that they're right.", "quantities": [{"quantity": "the energy of the equation, per molecule, in eV", "methods_and_checks": ["Plane-wave PAW DFT in VASP 6.6.1, at 0 K with no vibrations. rev-vdW-DF2 relaxed the structures, and r²SCAN+rVV10, optB88-vdW and BEEF-vdW are single points on those. These calculations missed our marks against measured monolayers, as their changes of work function are off by 69 to 87%, mostly too negative, and their energies are unchecked. A second, harder search of 55 random layers found a packing over 0.1 eV lower for 3 of them, by up to 0.3 eV (16%). It moved their changes of work function, which depend strongly on the packing, by about 0.14 eV (12%) on average, and by up to 1.6 eV."], "members": [{"member": "R–COOH → RCOO* + H*", "rev-vdW-DF2": -2.89, "r²SCAN+rVV10": -3.06, "optB88-vdW": -3.42, "BEEF-vdW": -2.56}, {"member": "R–NH₂ → RNH₂*", "rev-vdW-DF2": -2.18, "r²SCAN+rVV10": -2.31, "optB88-vdW": -2.65, "BEEF-vdW": -1.69}, {"member": "R–OH → RO* + H*", "note": "Protons moved as it relaxed. In each cell the molecules have given 2 to the face, where by the equation they give 3. The values are of the relaxed structure.", "rev-vdW-DF2": -2.27, "r²SCAN+rVV10": -2.4, "optB88-vdW": -2.75, "BEEF-vdW": -1.83}, {"member": "R–SH → RS* + H*", "rev-vdW-DF2": -2.69, "r²SCAN+rVV10": -2.88, "optB88-vdW": -3.16, "BEEF-vdW": -2.23}], "agreement": {"margin": 0.1, "all methods": {"on_each_member's_sign": {"agree": 4, "disagree": 0}, "on_each_pair's_order": {"agree": 5, "disagree": 0, "too_close_to_tell": 1}}, "r²SCAN+rVV10 against rev-vdW-DF2": {"on_each_member's_sign": {"agree": 4, "disagree": 0}, "on_each_pair's_order": {"agree": 5, "disagree": 0, "too_close_to_tell": 1}, "mean_difference": -0.155, "mean_absolute_difference_as_percent_of_the_mean_size": 6.2, "mean_absolute_difference_in_changes_between_members_as_percent_of_their_mean_size": 8.6}, "optB88-vdW against rev-vdW-DF2": {"on_each_member's_sign": {"agree": 4, "disagree": 0}, "on_each_pair's_order": {"agree": 5, "disagree": 0, "too_close_to_tell": 1}, "mean_difference": -0.487, "mean_absolute_difference_as_percent_of_the_mean_size": 19.4, "mean_absolute_difference_in_changes_between_members_as_percent_of_their_mean_size": 7.5}, "BEEF-vdW against rev-vdW-DF2": {"on_each_member's_sign": {"agree": 4, "disagree": 0}, "on_each_pair's_order": {"agree": 5, "disagree": 0, "too_close_to_tell": 1}, "mean_difference": 0.43, "mean_absolute_difference_as_percent_of_the_mean_size": 17.1, "mean_absolute_difference_in_changes_between_members_as_percent_of_their_mean_size": 19.6}}}, {"quantity": "the change of work function, in eV", "methods_and_checks": ["Plane-wave PAW DFT in VASP 6.6.1, at 0 K with no vibrations. rev-vdW-DF2 relaxed the structures, and r²SCAN+rVV10, optB88-vdW and BEEF-vdW are single points on those. These calculations missed our marks against measured monolayers, as their changes of work function are off by 69 to 87%, mostly too negative, and their energies are unchecked. A second, harder search of 55 random layers found a packing over 0.1 eV lower for 3 of them, by up to 0.3 eV (16%). It moved their changes of work function, which depend strongly on the packing, by about 0.14 eV (12%) on average, and by up to 1.6 eV."], "members": [{"member": "R–COOH → RCOO* + H*", "rev-vdW-DF2": -0.58, "r²SCAN+rVV10": -0.5, "optB88-vdW": -0.56, "BEEF-vdW": -0.43}, {"member": "R–NH₂ → RNH₂*", "rev-vdW-DF2": -2.62, "r²SCAN+rVV10": -2.62, "optB88-vdW": -2.63, "BEEF-vdW": -2.58}, {"member": "R–OH → RO* + H*", "note": "Protons moved as it relaxed. In each cell the molecules have given 2 to the face, where by the equation they give 3. The values are of the relaxed structure.", "rev-vdW-DF2": -0.95, "r²SCAN+rVV10": -0.9, "optB88-vdW": -0.95, "BEEF-vdW": -0.87}, {"member": "R–SH → RS* + H*", "rev-vdW-DF2": -0.9, "r²SCAN+rVV10": -0.81, "optB88-vdW": -0.88, "BEEF-vdW": -0.76}], "agreement": {"margin": 0.3, "all methods": {"on_each_member's_sign": {"agree": 4, "disagree": 0}, "on_each_pair's_order": {"agree": 5, "disagree": 0, "too_close_to_tell": 1}}, "r²SCAN+rVV10 against rev-vdW-DF2": {"on_each_member's_sign": {"agree": 4, "disagree": 0}, "on_each_pair's_order": {"agree": 5, "disagree": 0, "too_close_to_tell": 1}, "mean_difference": 0.055, "mean_absolute_difference_as_percent_of_the_mean_size": 4.4, "mean_absolute_difference_in_changes_between_members_as_percent_of_their_mean_size": 4.9}, "optB88-vdW against rev-vdW-DF2": {"on_each_member's_sign": {"agree": 4, "disagree": 0}, "on_each_pair's_order": {"agree": 5, "disagree": 0, "too_close_to_tell": 1}, "mean_difference": 0.0075, "mean_absolute_difference_as_percent_of_the_mean_size": 1.0, "mean_absolute_difference_in_changes_between_members_as_percent_of_their_mean_size": 1.8}, "BEEF-vdW against rev-vdW-DF2": {"on_each_member's_sign": {"agree": 4, "disagree": 0}, "on_each_pair's_order": {"agree": 5, "disagree": 0, "too_close_to_tell": 1}, "mean_difference": 0.102, "mean_absolute_difference_as_percent_of_the_mean_size": 8.1, "mean_absolute_difference_in_changes_between_members_as_percent_of_their_mean_size": 6.3}}}]}